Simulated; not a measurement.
{"formula": "Zr4NbIn3", "space_group": "I4/mcm", "property": "Bader charges", "method": {"name": "r²SCAN, with Bader's analysis of the density", "program": "our DFT code", "known_error": "In our tests on over 100 crystals, our DFT code's and VASP's mean charges of an element differed by 0.01 e in the median, and by about 0.3 e at most, in perchlorates, where our DFT code's match a calculation with all the electrons."}, "notes": ["Sites are numbered by element in the order of the structure's list, and are given only where an element's atoms differ by 0.05 e or more.", "A Bader charge is not an oxidation state: in a salt it's usually smaller, and in an alloy it also counts how the atoms share the space.", "Our own script averages the atoms' charges, and gives any maximum of the density on a bond between two like atoms of a non-metal or metalloid to those atoms.", "Electrons between the atoms, as in an electride, count as an atom's unless the density has a maximum there.", "The remaining notes are on the crystal's structure and ground state.", "r²SCAN can give a metal moments that are too large, or that the real one lacks, and can choose the wrong order."], "values": {"mean_charges_e": {"Zr": 1.02, "Nb": 0.17, "In": -1.41}, "charges_of_unlike_sites_e": {"In1": -1.33, "In2": -1.45}, "mean_basin_volumes_Å3": {"Zr": 18.4, "Nb": 20.5, "In": 27.3}}, "structure": {"cell": {"a": 11.28, "c": 5.538}, "sites": [["Zr", "16k", 0.0787, 0.2282, 0], ["Nb", "4b", 0, 0.5, 0.25], ["In", "4a", 0, 0, 0.25], ["In", "8h", 0.1616, 0.6616, 0]], "relaxed_in": "r²SCAN", "starting_structure": "a guess, made by putting other elements into another crystal's structure, and relaxing or resizing it with learned potentials"}, "ground_state": {"method": "r²SCAN", "program": "our DFT code", "energy_above_hull_meV_per_atom": 27, "magnetic_order": "antiferromagnetic"}, "run_times": {"this_property": ["Our DFT code, r²SCAN single point with Bader charges (32 atoms, 160 k-points, spin-polarised): 2.8 min on 16 vCPUs (Intel Xeon)."]}}